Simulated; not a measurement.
{"series": "Single impacts of Ar at 35 eV on bare W(110), along the normal", "what_changes": "the aim", "about": "These values are gathered from the members' own records, and the series may have further members that aren't given here. A pair of members is compared in the methods that have both. The methods disagree on it if two put it in opposite orders, each by more than any stated margin, and it's otherwise too close to tell if one is within that margin. Signs are counted likewise. A percentage is null where the mean size is within the margin. Agreement between methods doesn't show that they're right.", "quantities": [{"quantity": "the share of its energy that the projectile takes away, in %", "methods_and_checks": ["Each value is from one trajectory of a neutral atom into a slab at rest, by Born–Oppenheimer dynamics in VASP in the functional that is named. In r²SCAN this method passed our check against measured scattering and trapping of noble gases on Pt and W, which doesn't test damage or sputtering. The periodic cells are small, which can change what leaves and the damage. Such cells were tested against much larger ones with Ar, on a learned potential. Where either cell lost an atom off its top, both lost as many in about 70%. The counts of broken bonds differed by 28% of their mean. Bonds are judged by distance."], "members": [{"member": "a point 0.1 Å from the highest W atom", "note": "In r²SCAN: The Ar is reflected, and keeps 17.18 eV (49.1% of its energy). Nothing else leaves within 339 fs. No bond is left broken or new.", "r²SCAN": 49.1, "PBEsol": 48.6, "RPBE": 49.2}, {"member": "a point 0.1 Å from the middle of the widest gap between the top atoms", "note": "In r²SCAN: The Ar is reflected, and keeps 6.35 eV (18.1% of its energy). Nothing else leaves within 703 fs. No bond is left broken or new. Its own record lists a doubt.", "r²SCAN": 18.1}, {"member": "point 1 of an evenly scattered sequence", "note": "In r²SCAN: The Ar is reflected, and keeps 20.56 eV (58.7% of its energy). Nothing else leaves within 344 fs. No bond is left broken or new.", "r²SCAN": 58.7}]}, {"quantity": "the projectile's greatest depth beneath the host's highest atom, in Å", "methods_and_checks": ["Each value is from one trajectory of a neutral atom into a slab at rest, by Born–Oppenheimer dynamics in VASP in the functional that is named. In r²SCAN this method passed our check against measured scattering and trapping of noble gases on Pt and W, which doesn't test damage or sputtering."], "members": [{"member": "a point 0.1 Å from the highest W atom", "r²SCAN": -1.36, "PBEsol": -1.35, "RPBE": -1.36}, {"member": "a point 0.1 Å from the middle of the widest gap between the top atoms", "note": "Its own record lists a doubt.", "r²SCAN": 0.51}, {"member": "point 1 of an evenly scattered sequence", "r²SCAN": -0.96}]}, {"quantity": "the greatest kinetic energy of any of the slab's atoms, in eV", "methods_and_checks": ["Each value is from one trajectory of a neutral atom into a slab at rest, by Born–Oppenheimer dynamics in VASP in the functional that is named. In r²SCAN this method passed our check against measured scattering and trapping of noble gases on Pt and W, which doesn't test damage or sputtering."], "members": [{"member": "a point 0.1 Å from the highest W atom", "r²SCAN": 16.54, "PBEsol": 16.81, "RPBE": 16.52}, {"member": "a point 0.1 Å from the middle of the widest gap between the top atoms", "note": "Its own record lists a doubt.", "r²SCAN": 6.7}, {"member": "point 1 of an evenly scattered sequence", "r²SCAN": 9.54}]}, {"quantity": "the potential energy at the step with the greatest force on the projectile, in eV", "methods_and_checks": ["Single points in VASP on structures from one r²SCAN trajectory for each member, counted from the slab at rest and the projectile far away. All the methods share those structures, and what an impact leaves is partly chance, so their agreement doesn't make a jump between members a trend. No such energy has been checked against a measurement."], "members": [{"member": "a point 0.1 Å from the highest W atom", "r²SCAN": 29.46, "r²SCAN+rVV10": 29.25, "PBEsol": 28.44, "RPBE": 30.18}, {"member": "a point 0.1 Å from the middle of the widest gap between the top atoms", "note": "Its own record lists a doubt.", "r²SCAN": 16.16, "r²SCAN+rVV10": 15.93, "PBEsol": 14.98, "RPBE": 17.09}, {"member": "point 1 of an evenly scattered sequence", "r²SCAN": 22.03, "r²SCAN+rVV10": 21.81, "PBEsol": 20.97, "RPBE": 22.82}], "agreement": {"margin": 0.2, "all methods": {"on_each_member's_sign": {"agree": 3, "disagree": 0}, "on_each_pair's_order": {"agree": 3, "disagree": 0}}, "r²SCAN+rVV10 against r²SCAN": {"on_each_member's_sign": {"agree": 3, "disagree": 0}, "on_each_pair's_order": {"agree": 3, "disagree": 0}, "mean_difference": -0.22, "mean_absolute_difference_as_percent_of_the_mean_size": 1.0, "mean_absolute_difference_in_changes_between_members_as_percent_of_their_mean_size": 0.2}, "PBEsol against r²SCAN": {"on_each_member's_sign": {"agree": 3, "disagree": 0}, "on_each_pair's_order": {"agree": 3, "disagree": 0}, "mean_difference": -1.09, "mean_absolute_difference_as_percent_of_the_mean_size": 4.8, "mean_absolute_difference_in_changes_between_members_as_percent_of_their_mean_size": 1.2}, "RPBE against r²SCAN": {"on_each_member's_sign": {"agree": 3, "disagree": 0}, "on_each_pair's_order": {"agree": 3, "disagree": 0}, "mean_difference": 0.813, "mean_absolute_difference_as_percent_of_the_mean_size": 3.6, "mean_absolute_difference_in_changes_between_members_as_percent_of_their_mean_size": 1.6}}}]}